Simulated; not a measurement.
{"material": "I4/m Ti₄O₅(001) on I4/mmm Ca₄Bi₂O(001)", "family": "metals on semiconductors and insulators", "design": {"substrate": "Ca4Bi2O", "film": "Ti4O5", "fit": 1}, "method": "One abrupt interface between two stoichiometric slabs in vacuum, at 0 K, with the film strained to the substrate. Indices are on the axes of each space group's standard setting. Each crystal was relaxed beforehand in r²SCAN+rVV10 in VASP. The learned potential PET-MAD ranked its faces and endings, and with D3 chose the arrangement, and but for magnetic metals and some other magnets set the film's thinning and inner displacements and each slab's far face, which DFT holds as they are. r²SCAN+rVV10 in our DFT code (PAW, 480 eV, dipole correction) relaxed up to 6 Å on each side of the interface, and the same atoms of each slab alone, for up to three pairs of endings. The values are those of the pair with the highest work of separation less the cost of its two cuts, which is the potential's less what the bare slabs gain in DFT. Band edges are those of the unstrained bulk crystals in HSE06, plus any spin–orbit shift from r²SCAN in VASP, lined up by the atoms' potentials in each slab's middle, and followed to the interface along any field there.", "check_against_measurements": {"summary": "The barriers were compared with published measurements on 249 pairs, whatever face was measured and with a pair's two barriers related by its measured gap, and were 0.45 eV off for electrons and 0.53 for holes (root mean square), with the largest misses on wide gaps. Their differences between two substrates under one metal beat predicting none, though for electrons only narrowly without the gaps of over 5 eV, but those between two metals on one substrate didn't: they were 0.44 eV off against 0.38, though 70% of those measured at 0.2 eV or more had the right sign. The works were compared with those of 62 pairs, mostly from liquid drops on ceramics or glass and then raised by 28% (the median by which the solid metals' calculated surface energies exceed their liquids' measured surface tensions), and were 0.76 J/m² too high on average, most of all on nitrides, SiC and diamond, and their differences were worse than predicting none (1.04 against 0.54 J/m²). The dipole is unchecked. Where two metals' barriers were calculated to differ by 0.65 eV or more, the measured difference was typically a third of that, so a ranking of metals is the calculation's, and may not hold in real contacts. The 25 electron barriers that were calculated at 0.6 eV or less, with 1.5 eV or more for holes, were 0.5 eV too low on average. About a fifth of the library was added after this comparison: most of its magnets, ordered alloys and semimetals, every crystal of over 24 atoms, and those with Pr, Nd or a noble gas. Eleven electron barriers with those metals, seven of them Cr's, were then 0.77 eV off, or 0.43 without Cr on BN, which was 2.2 eV too low. Three more were stopped unfinished.", "properties": {"electron barrier": {"bar": "missed, with an error in a change of substrate of 0.63 eV, against a bar of 0.40 and 1.31 for predicting no change", "least_change_taken_as_resolved": "0.65 eV"}, "hole barrier": {"bar": "missed, with an error in a change of substrate of 0.80 eV, against a bar of 0.40 and 1.71 for predicting no change", "least_change_taken_as_resolved": "0.8 eV"}}, "failed": {"a barrier's change between two metals on one substrate": "an error of 0.44 eV, against a bar of 0.40 and 0.38 for predicting no change", "work of separation": "an error in a change of 1.04 J/m², against a bar of 0.45 and 0.54 for predicting no change"}}, "known_limit": "Against measurements of liquid metals on crystals with a gap, this method's works of separation did worse than predicting no change. They are those of ideal, clean faces, and can be many times the measured ones, above all on diamond, SiC and nitrides. Our DFT code often warns that a k-mesh, which is shifted off Γ, lacks the crystal's symmetry. For 107 bulk crystals with that warning, the HSE06 gaps were within 0.1 eV of VASP's. Its effect on the slabs is untested.", "warnings": ["Nothing tests how far the two crystals would react in time, or whether this interface could be grown. Other faces, endings or oxygen contents can give very different values."], "caution": "Some of these results are doubtful; see the notes after them.", "substrate": {"formula": "Ca4Bi2O", "space_group": "I4/mmm", "lattice_lengths_A": [4.722, 4.722, 16.466], "face": "(001)", "cells_in_the_ending": 1, "outer_planes_before_relaxing": "Ca, Bi at 0.4 Å, Ca₂O at 2.7 Å", "on_the_relaxed_bare_face": "each element's outermost atom lies at a depth of 0.0 Å for Ca, 0.2 Å for Bi and 2.5 Å for O", "hse06_gap_eV": 0.92, "r2scan_rvv10_gap_without_spin_orbit_coupling_eV": 1.15, "spin_orbit_coupling_included": true, "bare_ionisation_energy_eV": 3.52, "bare_electron_affinity_eV": 2.6}, "film": {"formula": "Ti4O5", "space_group": "I4/m", "lattice_lengths_A": [6.59, 6.59, 4.143], "face": "(001)", "cells_in_the_ending": 1, "outer_planes_before_relaxing": "Ti₄O₅, Ti₄O₅ at 2.1 Å", "on_the_relaxed_bare_face": "each element's outermost atom lies at a depth of 0.0 Å for O and 0.3 Å for Ti", "note": "The lattice lengths are the unstrained crystal's, and the bare levels the strained film's.", "bare_work_function_eV": 2.1}, "fit": "1 cell of Ti₄O₅(001) on 2 of Ca₄Bi₂O(001), with [010] along [1-10], in 44.6 Å² and 96 atoms; the film is strained by +1.3% and +1.3% in the plane and −0.2% along its normal", "values": {"electron_barrier_eV": 0.74, "hole_barrier_eV": 0.18, "work_of_separation_J_per_m2": 1.36, "shortest_distance_across_A": 2.35, "interface_dipole_eV": -1.24}, "standard_errors": {}, "definitions": {"electron_barrier_eV": "The substrate's conduction edge less the Fermi level.", "hole_barrier_eV": "The Fermi level less the substrate's valence edge.", "work_of_separation_J_per_m2": "The energy to part the interface into two relaxed slabs, with the film still strained.", "shortest_distance_across_A": "The shortest distance between an atom of the substrate and one of the film.", "interface_dipole_eV": "How far joining raises the film's levels against the substrate's, from where a common vacuum level puts them."}, "search": ["the learned potential PET-MAD, with D3's dispersion, relaxed 32 placings, and has a work of separation of 1.36 J/m² for this one", "Ca₄Bi₂O ends, before relaxing and in one cell of its face, in Ca, Bi at 0.4 Å, Ca₂O at 2.7 Å", "Ti₄O₅ ends, before relaxing and in one cell of its face, in Ti₄O₅, Ti₄O₅ at 2.1 Å"], "other_endings": [], "bonding": "shortest distance across 2.35 Å (O–Ca, the film's atom first); contacts within 1.17 times their covalent radii and 0.7 Å of both atoms' shortest: O–Ca 11.2 per nm² at 2.35–2.71 Å, Ti–Bi 9.0 per nm² at 3.10–3.24 Å", "structure": {"cell_A": [[4.722, 4.722, 0.0], [-4.722, 4.722, 0.0], [0.0, 0.0, 48.0]], "symbols": "Ca Bi Ca Ca O Bi Ca Ca Bi Ca Ca O Bi Ca Ca Bi Ca Ca O Bi Ca Ca Bi Ca Ca O Bi Ca Ca Bi Ca Ca O Bi Ca Ca Bi Ca Ca O Bi Ca Ti Ti Ti Ti O O O O O Ti Ti Ti Ti O O O O O Ti Ti Ti Ti O O O O O Ti Ti Ti Ti O O O O O Ti Ti Ti Ti O O O O O Ti Ti Ti Ti O O O O O", "substrate_atoms": 42, "positions_from_the_learned_potential_A": [[4.72, 4.72, 6.77], [2.36, 2.36, 6.91], [-2.36, 4.72, 9.29], [-0.0, 2.36, 9.29], [-0.0, 9.44, 9.23], [2.36, 2.36, 11.61], [0.0, 0.0, 11.98], [2.36, 2.36, 14.84], [0.0, 0.0, 15.21], [0.0, 2.36, 17.53], [-2.36, 4.72, 17.53], [2.36, 2.36, 17.53], [0.0, 0.0, 19.84], [2.36, 2.36, 20.22], [0.0, 0.0, 23.07], [2.36, 2.36, 23.44], [-2.31, 4.7, 25.71], [0.02, 2.42, 25.72], [-0.0, 0.0, 25.79], [-2.34, 7.07, 28.04], [0.0, 0.02, 28.2], [-0.0, 4.72, 6.77], [2.36, 7.08, 6.91], [2.36, 4.72, 9.29], [-0.0, 7.08, 9.29], [-0.0, 4.72, 9.23], [-2.36, 2.36, 11.61], [0.0, 4.72, 11.98], [-2.36, 2.36, 14.84], [0.0, 4.72, 15.21], [0.0, 7.08, 17.53], [2.36, 4.72, 17.53], [-2.36, 2.36, 17.53], [0.0, 4.72, 19.84], [-2.36, 2.36, 20.22], [0.0, 4.72, 23.07], [-2.36, 2.36, 23.44], [2.31, 4.75, 25.72], [-0.02, 7.03, 25.72], [0.0, 4.72, 25.42], [-2.36, 2.37, 28.04], [-0.11, 4.79, 29.54], [2.3, 3.85, 40.95], [-1.75, 5.55, 40.96], [-0.55, 2.79, 40.97], [1.14, 6.53, 40.97], [0.27, 4.68, 41.2], [-0.7, 7.38, 41.21], [1.27, 1.97, 41.2], [3.05, 5.78, 41.23], [-2.46, 3.62, 41.16], [-2.57, 3.92, 39.08], [3.09, 5.46, 39.16], [-0.69, 7.66, 39.14], [1.22, 1.72, 39.11], [-4.46, 4.69, 39.06], [-0.72, 2.72, 39.06], [1.25, 6.66, 39.05], [-1.5, 5.71, 39.02], [2.06, 3.66, 38.96], [2.12, 3.89, 36.93], [-1.66, 5.47, 37.04], [-0.67, 2.91, 37.02], [1.15, 6.44, 36.97], [0.23, 4.68, 36.98], [-0.77, 7.43, 37.02], [1.23, 1.93, 36.99], [3.12, 5.72, 37.07], [-2.65, 3.64, 36.99], [-2.68, 3.88, 34.9], [2.95, 5.46, 35.06], [-0.77, 7.66, 35.0], [1.06, 1.7, 34.93], [-4.58, 4.68, 34.99], [-0.86, 2.69, 35.0], [1.13, 6.66, 34.95], [-1.67, 5.72, 35.03], [1.98, 3.62, 34.89], [1.99, 3.81, 32.79], [-1.83, 5.43, 33.0], [-0.92, 2.93, 32.92], [1.02, 6.48, 32.84], [0.09, 4.69, 32.92], [-0.92, 7.4, 32.95], [1.03, 1.9, 32.9], [2.96, 5.68, 32.98], [-2.93, 3.69, 32.89], [-2.79, 3.59, 30.91], [2.71, 5.75, 30.93], [-1.13, 7.6, 30.91], [1.1, 2.02, 30.89], [-0.01, 9.39, 30.54], [-0.84, 2.83, 30.88], [0.75, 6.6, 30.84], [-1.93, 5.56, 30.95], [1.77, 3.94, 30.74]], "relaxed_positions_A": [[4.72, 4.72, 6.77], [2.36, 2.36, 6.91], [-2.36, 4.72, 9.29], [-0.0, 2.36, 9.29], [-0.0, 9.44, 9.23], [2.36, 2.36, 11.61], [0.0, 0.0, 11.98], [2.36, 2.36, 14.84], [0.0, 0.0, 15.21], [0.0, 2.36, 17.53], [-2.36, 4.72, 17.53], [2.36, 2.36, 17.53], [0.0, 0.0, 19.84], [2.36, 2.36, 20.22], [0.0, 0.0, 23.07], [2.36, 2.36, 23.44], [-2.31, 4.7, 25.73], [0.01, 2.41, 25.75], [-0.0, -0.0, 25.84], [-2.38, 7.08, 28.06], [0.02, -0.02, 28.22], [-0.0, 4.72, 6.77], [2.36, 7.08, 6.91], [2.36, 4.72, 9.29], [-0.0, 7.08, 9.29], [-0.0, 4.72, 9.23], [-2.36, 2.36, 11.61], [0.0, 4.72, 11.98], [-2.36, 2.36, 14.84], [0.0, 4.72, 15.21], [0.0, 7.08, 17.53], [2.36, 4.72, 17.53], [-2.36, 2.36, 17.53], [0.0, 4.72, 19.84], [-2.36, 2.36, 20.22], [0.0, 4.72, 23.07], [-2.36, 2.36, 23.44], [2.3, 4.74, 25.75], [-0.02, 7.02, 25.73], [-0.01, 4.71, 25.42], [-2.4, 2.33, 28.11], [-0.17, 4.9, 29.51], [2.02, 3.84, 41.01], [-2.03, 5.55, 41.02], [-0.83, 2.79, 41.03], [0.86, 6.53, 41.03], [-0.0, 4.68, 41.26], [-0.98, 7.38, 41.26], [0.99, 1.96, 41.26], [2.78, 5.77, 41.29], [-2.74, 3.62, 41.22], [-2.85, 3.92, 39.14], [2.81, 5.45, 39.21], [-0.97, 7.66, 39.2], [0.94, 1.72, 39.17], [-4.74, 4.68, 39.12], [-1.0, 2.71, 39.12], [0.97, 6.66, 39.11], [-1.78, 5.71, 39.07], [1.78, 3.65, 39.02], [1.84, 3.89, 36.98], [-1.93, 5.46, 37.09], [-0.95, 2.91, 37.07], [0.87, 6.44, 37.03], [-0.05, 4.68, 37.03], [-1.05, 7.42, 37.08], [0.95, 1.93, 37.04], [2.84, 5.72, 37.12], [-2.93, 3.63, 37.04], [-2.95, 3.88, 34.97], [2.73, 5.45, 35.11], [-0.91, 7.58, 35.04], [0.81, 1.7, 35.0], [-4.84, 4.67, 35.01], [-1.11, 2.68, 35.03], [0.95, 6.61, 35.02], [-1.92, 5.7, 35.06], [1.84, 3.58, 34.93], [1.82, 3.76, 32.78], [-2.0, 5.42, 33.0], [-1.07, 2.95, 32.95], [0.68, 6.49, 32.99], [-0.07, 4.68, 32.99], [-1.14, 7.4, 32.97], [0.86, 1.9, 32.95], [2.66, 5.71, 32.94], [-3.1, 3.65, 32.97], [-2.83, 3.67, 30.98], [2.74, 5.49, 30.92], [-1.26, 7.65, 30.89], [0.95, 2.03, 30.92], [-0.1, 9.41, 30.62], [-1.02, 2.76, 30.94], [0.81, 6.63, 31.0], [-2.02, 5.6, 30.94], [1.58, 3.91, 30.72]], "largest_force_eV_per_A": 0.065}, "notes_on_the_results": {"warnings": ["The crystals have begun to react or mix, and the values include that. These atoms have lost at least half of their shortest bonds to their own crystal, and are bonded to the other: 1 Ca of Ca₄Bi₂O (from O to O)."]}, "run_times": ["structure search with the learned potential PET-MAD and D3 (96 atoms): 189 s on 16 vCPUs (AMD EPYC).", "r²SCAN+rVV10 potentials and edges of a bulk crystal in our DFT code (7 atoms): 9 s on 16 vCPUs (Intel Xeon).", "HSE06 band edges of a bulk crystal in our DFT code (7 atoms): 7 s on 16 vCPUs (AMD EPYC).", "r²SCAN+rVV10 relaxation of a slab in our DFT code, 4 runs (42 to 96 atoms): 73 to 1,580 s each on 16 vCPUs (Intel Xeon).", "r²SCAN+rVV10 single point of a slab in our DFT code, 3 runs (42 to 96 atoms): 49 to 434 s each on 16 vCPUs (Intel Xeon)."]}